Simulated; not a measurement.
{"material": "amorphous Si₆₅Sc₂₅Ta₁₀ oxide", "family": "silicate, aluminate and oxynitride glasses", "design": {"Al": 0, "Mg": 0, "Sr": 0, "La": 0, "Y": 0, "Sc": 25, "Ta": 10, "Ti": 0, "nitrogen": 0}, "nominal_atomic_percent": {"Si": 22.22, "Sc": 8.55, "Ta": 3.42, "O": 65.81}, "method": "One small cell of this glass, which a learned potential quenched from the melt. r²SCAN in the DFT code relaxed the atoms without spin, in a cell whose volume the potential had set, and HSE06 was run on the result. A gap lies between a cell's highest filled and lowest empty levels at Γ, so tail and defect states count. The formation energy is from the elements' crystals and O₂ and N₂ molecules, with no correction. The quench is many orders of magnitude faster than any real melt's, and the glass has no hydrogen or pores, so a deposited film may be denser or lighter. This composition may crystallise or unmix when it is really melted.", "check_against_measurements": "None of these values has been checked against measurements.", "atoms_in_the_cell": {"O": 54, "Sc": 7, "Si": 18, "Ta": 3}, "shows_crystalline_order": false, "formation_energy_ev_per_atom": -3.065, "r2scan_gap_ev": 3.987, "hse06_gap_ev": 5.163, "relaxation": {"converged": true, "steps": 8, "energy_change_ev": -0.129, "largest_force_left_ev_per_angstrom": 0.037}, "structure_from_the_learned_potential": {"cubic_cell_side_angstrom": 10.581, "positions_angstrom": {"O": [[9.879, 8.068, 1.616], [6.455, 3.846, 2.952], [8.258, 4.609, 9.69], [0.456, 5.658, 2.776], [1.46, 1.435, 3.086], [8.302, 7.414, 8.798], [10.389, 9.664, 4.313], [5.009, 8.194, 0.921], [9.033, 0.048, 2.354], [8.531, 5.587, 3.134], [9.572, 9.732, 10.38], [5.137, 8.305, 4.575], [3.645, 1.967, 1.745], [7.445, 8.974, 1.186], [7.452, 9.678, 4.834], [8.324, 9.92, 7.789], [1.831, 7.272, 6.704], [1.784, 7.078, 10.196], [3.179, 3.063, 6.521], [5.551, 5.912, 10.135], [5.475, 0.172, 0.992], [2.448, 0.024, 5.777], [10.017, 3.656, 4.306], [0.569, 8.596, 8.59], [9.573, 1.421, 5.631], [3.892, 1.471, 8.344], [6.237, 6.295, 2.126], [10.472, 5.523, 0.049], [3.671, 10.1, 2.813], [3.375, 9.231, 8.291], [5.942, 3.245, 5.429], [1.798, 3.69, 1.511], [6.121, 5.328, 7.384], [0.193, 3.138, 7.013], [8.45, 3.961, 6.441], [10.202, 6.785, 5.271], [7.789, 1.843, 3.961], [2.912, 3.474, 3.913], [5.31, 10.333, 6.269], [10.211, 2.952, 9.732], [9.444, 3.748, 1.594], [6.582, 8.188, 6.902], [6.582, 5.754, 4.777], [2.031, 3.39, 8.862], [3.816, 6.439, 8.309], [4.172, 5.183, 5.53], [1.967, 8.213, 3.452], [6.314, 9.2, 9.403], [5.379, 1.395, 3.492], [1.548, 4.996, 5.656], [0.888, 1.06, 8.419], [10.438, 5.872, 7.728], [4.543, 3.927, 8.756], [3.673, 6.25, 1.672]], "Sc": [[1.764, 10.275, 3.901], [1.708, 5.566, 1.161], [10.155, 7.441, 9.987], [8.463, 5.373, 7.893], [0.053, 7.595, 3.547], [10.094, 10.265, 8.542], [3.893, 8.09, 3.054]], "Si": [[0.623, 2.642, 8.49], [6.37, 2.574, 3.979], [3.401, 3.005, 8.133], [9.814, 4.577, 2.977], [4.563, 0.754, 2.24], [6.123, 9.052, 5.587], [9.645, 3.071, 5.817], [0.65, 6.19, 6.336], [5.019, 5.449, 8.661], [7.401, 8.685, 8.243], [9.534, 4.179, 0.001], [5.737, 4.839, 5.806], [6.949, 5.373, 3.238], [9.013, 9.419, 1.278], [2.888, 4.182, 5.355], [5.119, 6.532, 0.983], [6.086, 9.351, 0.424], [2.383, 2.645, 2.566]], "Ta": [[2.322, 7.67, 8.473], [8.837, 0.242, 4.286], [3.685, 0.067, 7.112]]}}, "structure_relaxed_by_dft": {"cubic_cell_side_angstrom": 10.581, "positions_angstrom": {"O": [[9.884, 8.098, 1.674], [6.449, 3.812, 2.947], [8.262, 4.602, 9.669], [0.456, 5.656, 2.766], [1.489, 1.438, 3.123], [8.326, 7.426, 8.827], [10.418, 9.655, 4.294], [5.011, 8.176, 0.912], [9.002, 0.071, 2.365], [8.524, 5.563, 3.137], [9.542, 9.7, 10.407], [5.185, 8.323, 4.57], [3.64, 1.951, 1.718], [7.44, 8.957, 1.225], [7.498, 9.659, 4.871], [8.358, 9.938, 7.798], [1.816, 7.218, 6.759], [1.785, 7.068, 10.188], [3.143, 3.063, 6.481], [5.564, 5.883, 10.132], [5.481, 0.146, 1.01], [2.486, 0.032, 5.827], [10.022, 3.636, 4.267], [0.552, 8.585, 8.602], [9.609, 1.411, 5.604], [3.884, 1.512, 8.313], [6.223, 6.266, 2.115], [10.476, 5.529, 0.05], [3.66, 10.094, 2.822], [3.348, 9.278, 8.363], [5.885, 3.251, 5.412], [1.79, 3.665, 1.478], [6.119, 5.341, 7.364], [0.184, 3.143, 6.978], [8.443, 3.95, 6.394], [10.209, 6.816, 5.269], [7.755, 1.814, 4.02], [2.93, 3.517, 3.865], [5.334, 10.323, 6.305], [10.206, 2.965, 9.696], [9.441, 3.749, 1.568], [6.61, 8.192, 6.931], [6.548, 5.74, 4.748], [2.007, 3.43, 8.826], [3.864, 6.529, 8.339], [4.144, 5.206, 5.551], [2.016, 8.199, 3.505], [6.352, 9.217, 9.42], [5.348, 1.383, 3.499], [1.522, 4.998, 5.616], [0.882, 1.071, 8.39], [10.396, 5.811, 7.699], [4.506, 3.965, 8.717], [3.664, 6.248, 1.659]], "Sc": [[1.784, 10.289, 3.955], [1.7, 5.541, 1.149], [10.148, 7.475, 10.027], [8.443, 5.353, 7.864], [0.099, 7.606, 3.562], [10.103, 10.276, 8.592], [3.913, 8.1, 3.062]], "Si": [[0.617, 2.651, 8.457], [6.347, 2.557, 3.986], [3.37, 3.034, 8.088], [9.81, 4.57, 2.948], [4.558, 0.741, 2.232], [6.157, 9.05, 5.613], [9.645, 3.066, 5.785], [0.62, 6.166, 6.335], [5.024, 5.477, 8.645], [7.452, 8.702, 8.266], [9.54, 4.185, 10.559], [5.71, 4.841, 5.789], [6.94, 5.334, 3.22], [8.997, 9.422, 1.317], [2.874, 4.192, 5.326], [5.106, 6.514, 0.973], [6.097, 9.334, 0.436], [2.396, 2.644, 2.549]], "Ta": [[2.312, 7.691, 8.491], [8.856, 0.239, 4.289], [3.712, 0.064, 7.148]]}}, "run_times": ["a learned potential's quench at 7 K/ps in LAMMPS, 4 melts to a run, 4 runs (400 to 401 atoms): 4,106 to 4,189 s each on 4 vCPUs (AMD EPYC).", "a learned potential's quench of 6 small cells in LAMMPS (82 atoms): 161 s on 4 vCPUs (Intel Xeon).", "r²SCAN relaxation, 6 runs (82 atoms): 61 to 133 s each on 16 vCPUs (Intel Xeon).", "r²SCAN single point, 6 runs (82 atoms): 11 to 18 s each on 16 vCPUs (Intel Xeon).", "HSE06 single point, 6 runs (82 atoms): 25 to 54 s each on 16 vCPUs (Intel Xeon)."]}